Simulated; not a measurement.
{"film": "amorphous In–Ga–Zn oxide (In:Ga:Zn = 4:2:3)", "defect": "an oxygen vacancy", "series": "Oxygen vacancies in amorphous In–Ga–Zn oxide (In:Ga:Zn = 4:2:3), from site to site", "method": "Plane-wave PAW DFT in our DFT code, at the one k-point (¼, ¼, ¼) and at the film's own fixed lattice. r²SCAN found the structures, with the middle of a smooth cutoff at 330 eV in the searches and then at 540 eV. HSE06, DD-PBE0 and HISS are single points at those structures, at 510 eV. DD-PBE0 has 1/ε∞ = 0.267 of exact exchange, by the film's calculated ε∞, and HISS is a double range-separated hybrid. An even number of electrons was relaxed without spin, and then tested for a lower magnetic state in r²SCAN, but in the hybrids only at saddles with a narrow gap. \"HSE06, relaxed\" is no single point, but has each structure converged again in HSE06. At each charge DFT relaxed starting structures about the site, and for a full shell that stayed there a learned potential proposed more. The lowest form at the site was taken, which needn't be the lowest in the cell. Where hops were searched, it then settled, step by step, into any lower minimum that it reaches with its electrons kept, either over less than 0.2 eV or, if that minimum is no hop away, by a way no higher than its lowest hop. Values are for the settled form unless they say otherwise. A vacancy lies at that O site of the perfect film which is left over when all O are matched to those by the least movement, so it can move while trapped electrons stay on some of the same metals. An ionised one often settles at another site, and its main level then includes that move. Annealing, which wasn't done, would let an ionised one find lower sites and the glass close up further about it, and so raise its levels. A hop moves an O or H by over 1.5 Å to another site, or changes what an H is bonded to. It keeps any trapped electrons at every minimum and saddle on its way, and in r²SCAN has a barrier back of at least 0.15 eV. Its barrier is r²SCAN's highest saddle over the start, with no zero-point energy or correction for images. Where it has several, those within 0.1 eV of that one were tested too, and some lower ones, as where its prefactor is large. Its rate adds the waiting time over any of them that lengthens the wait by a quarter or more in some method. An untested one may still be the slowest. A rate is along that one way, and counts no time in any minimum but the start. A hop's end may fall further. A single hop may be undone, so these aren't the activation energies of diffusion. Climbing-image nudged elastic bands (NEBs) ran towards the likeliest neighbouring minima. A saddle was sought at each hump, and any that converged was relaxed down both sides, until saddles, or NEBs with no hump, joined the two ends, or a few rounds had run. The lowest hops found are given, with each sort of end in turn. Rates are from harmonic transition-state theory with quantum modes and no thermal expansion, times Skodje and Truhlar's tunnelling factor for a parabolic barrier. A prefactor is one saddle's rate divided by exp(−barrier/kT), so it includes the zero-point energy, which the barrier leaves out. Every method's rate has r²SCAN's prefactor, in which any other mode within 15 cm⁻¹ of zero counts as 15. The modes are the whole cell's, at the lower cutoff. Structures and charges are r²SCAN's. In, Ga and Zn count as bonded to O within 2.65, 2.35 and 2.5 Å, and to H within 2.45, 2.2 and 2.25. A bond to O is broken or made if it passes that by 0.15 Å on both sides. Coordinates are in Å from the O, the vacant site, the H or the middle of two H.", "film's_making": "The film is modelled by 6 cubic, periodic and stoichiometric cells of 168 atoms, with no surface and no hydrogen of their own. A learned potential cooled each from a melt, at 10 K/ps from 1,900 to 700 K, at no pressure. 2 more of this film's cells were dropped for beginning to crystallise. r²SCAN relaxed the cells to zero pressure, though a cube keeps a shear stress of about 1 GPa, and aged them: it put a vacancy (neutral, and +2) or a proton at each O, or a hydride beside each metal atom, relaxed, undid that and relaxed again, and kept any form that was over 0.04 eV lower with no O–O or metal–metal bond. A wider search can still find lower ones. A sputtered or ALD film isn't made so, and its structure may differ.", "known_errors": "At 34 sites r²SCAN's search was repeated with twice the effort and another seed. Of their 50 lowest barriers, 37 stayed within 0.05 eV. The rest moved by a median of 24%, and three several-fold, mostly as the defect began in another form. At the full cutoff and with opposite finite differences, 12 hops' r²SCAN prefactors moved by 0.08 of a decade (root mean square; 20%), but the harmonic approximation itself wasn't tested. Converged again in cells eight times as large, in r²SCAN at the lower cutoff, 61 barriers moved by 0.10 eV (root mean square; 12% of their mean), and most where the defect rearranges the film widely. Nine more had saddles whose filled level lay over r²SCAN's conduction edge or within 0.3 eV of it, and at least four of those ionised. Even with their electrons kept at the defect, the nine fell by 25% on average (17% in HSE06 at those structures), and two by over 75%. At the same structures, 31 r²SCAN barriers differed in VASP by 0.05 eV (root mean square; 6%). Against the RPA at the same structures, 36 barriers of defects with H were on average 12% lower in r²SCAN, and 7 to 8% in HSE06 and DD-PBE0, while HISS's scattered by 12%. For 24 of bare vacancies, the root mean square difference was 5% in HSE06 and DD-PBE0, 10% in r²SCAN and 14% in HISS. ", "lab_check": "We found no measured barrier or rate that is known to be this defect's, so these values are unchecked. Models of films' anneals and transistors' drift that were built on like calculations have missed their tests against measurements.", "cell": {"atoms": "In32 Ga16 Zn24 O96", "side_Å": 12.96, "film's_density_g/cm³": 6.04}, "site": "cell 4, site 80 (In3Zn), an O that was chosen at random, apart from its cell's others", "charges": [{"charge": "+2", "start": {"vacant_O_site_in_the_perfect_film,_which_isn't_the_chosen_one": {"its_metals_(and_how_many_O_each_has)": "Ga at 1.85 Å (4 O), Zn at 2.09 Å (5 O), In at 2.18 Å (5 O)", "Bader_charge_e": -1.31, "electron's_potential_energy_over_the_mean_at_O_eV": 0.32}}, "search": "23 relaxations at neighbouring places, 84 NEBs and 100 saddles, after pooling with another search in this cell", "hops": [{"hop": "the vacancy moves", "saddles_on_the_way": 1, "film's_change": {"furthest_move": "O by 1.98 Å", "move_over_0.5_Å": "4 O", "bonds_broken": "2 In–O", "bonds_made": "2 In–O"}, "saddle": {"its_unstable_mode_moves_most": "O", "moving_O's_metals": "Ga at 1.77 Å (4 O), Ga at 1.80 Å (4 O)", "atoms_within_3.5_Å_of_the_moving_O_xyz": "O 0.00 0.00 0.00; Ga -1.43 -0.98 -0.37; Ga 1.49 0.23 -0.99; O 2.65 -0.70 0.08; O -0.81 -2.61 0.33; O 1.77 2.03 -1.07; In 1.14 -2.37 1.29; O -2.93 -0.05 0.13; O 1.46 -0.28 -2.74; O -1.80 2.56 0.85; O -2.40 -1.54 -1.86", "imaginary_wavenumber_cm⁻¹": 135}, "end": {"metals_about_the_emptied_site": "InGa2"}, "end_over_the_start_eV": {"r²SCAN": -0.14, "HSE06": -0.16, "DD-PBE0": -0.17, "HISS": -0.23, "HSE06, relaxed": -0.15}, "barrier_eV": {"r²SCAN": 0.65, "HSE06": 0.63, "DD-PBE0": 0.63, "HISS": 0.6, "HSE06, relaxed": 0.63}, "barrier's_range_across_methods": {"eV": 0.05, "percent_of_their_mean": 7}, "zero-point_change_eV": 0.02, "rates": {"100 °C": {"prefactor_THz": 1.0, "log10_of_the_rate_per_second": {"r²SCAN": 3.2, "HSE06": 3.4, "DD-PBE0": 3.5, "HISS": 3.9, "HSE06, relaxed": 3.5}, "range_in_decades": 0.6}, "250 °C": {"prefactor_THz": 1.2, "log10_of_the_rate_per_second": {"r²SCAN": 5.8, "HSE06": 5.9, "DD-PBE0": 6.0, "HISS": 6.2, "HSE06, relaxed": 6.0}, "range_in_decades": 0.4}, "400 °C": {"prefactor_THz": 1.2, "log10_of_the_rate_per_second": {"r²SCAN": 7.2, "HSE06": 7.3, "DD-PBE0": 7.4, "HISS": 7.6, "HSE06, relaxed": 7.4}, "range_in_decades": 0.3}}}, {"hop": "the vacancy moves", "saddles_on_the_way": 6, "at_the_highest": "a rearrangement on the way", "film's_change": {"furthest_move": "O by 2.28 Å", "move_over_0.5_Å": "4 O, 2 Zn and 2 In", "bonds_broken": "4 In–O, 1 Ga–O and 4 Zn–O", "bonds_made": "5 In–O and 2 Zn–O"}, "saddle": {"its_unstable_mode_moves_most": "O", "moving_O's_metals": "Zn at 1.94 Å (4 O), In at 2.12 Å (5 O), Zn at 2.37 Å (5 O)", "atoms_within_3.5_Å_of_the_moving_O_xyz": "O 0.00 0.00 0.00; Zn 0.49 1.68 -0.84; In 0.75 -0.99 1.72; Zn 0.87 -1.28 -1.79; In -2.28 0.01 1.48; O -1.16 -1.48 -2.13; In -1.36 -2.53 -0.25; O -1.16 -1.94 1.88; O 2.75 -0.45 0.98; O 0.71 -2.87 -0.54; O -1.00 1.04 2.77; O -2.31 2.12 0.49; Zn -1.30 0.32 -2.96; O -0.63 2.15 -2.41; O 2.45 1.74 -1.45; O 0.03 3.45 -0.03; O -3.20 -1.36 0.10; O 0.87 -0.15 -3.38", "imaginary_wavenumber_cm⁻¹": 91}, "end": {"metals_about_the_emptied_site": "In2GaZn"}, "end_over_the_start_eV": {"r²SCAN": 0.5, "HSE06": 0.57, "DD-PBE0": 0.57, "HISS": 0.61, "HSE06, relaxed": 0.56}, "barrier_eV": {"r²SCAN": 0.71, "HSE06": 0.76, "DD-PBE0": 0.76, "HISS": 0.78, "HSE06, relaxed": 0.77}, "barrier's_range_across_methods": {"eV": 0.08, "percent_of_their_mean": 10}, "zero-point_change_eV": -0.03, "other_saddles_that_slow_it": [{"over_r²SCAN's_highest_eV": {"r²SCAN": -0.09, "HSE06": -0.09, "DD-PBE0": -0.09, "HISS": -0.1}, "imaginary_wavenumber_cm⁻¹": 56, "zero-point_change_eV": -0.02, "prefactor_THz": {"100 °C": 28.0, "250 °C": 29.0, "400 °C": 29.0}}], "rates": {"100 °C": {"prefactor_THz": 120.0, "log10_of_the_rate_per_second": {"r²SCAN": 4.4, "HSE06": 3.7, "DD-PBE0": 3.6, "HISS": 3.4, "HSE06, relaxed": 3.6}, "range_in_decades": 1.0}, "250 °C": {"prefactor_THz": 110.0, "log10_of_the_rate_per_second": {"r²SCAN": 7.1, "HSE06": 6.5, "DD-PBE0": 6.5, "HISS": 6.4, "HSE06, relaxed": 6.5}, "range_in_decades": 0.7}, "400 °C": {"prefactor_THz": 110.0, "log10_of_the_rate_per_second": {"r²SCAN": 8.5, "HSE06": 8.1, "DD-PBE0": 8.1, "HISS": 8.0, "HSE06, relaxed": 8.0}, "range_in_decades": 0.5}}, "notes": ["Its rates count the other saddle given too, while the barrier and the prefactor beside them are those of r²SCAN's highest alone. A height over it is from single points at both saddles, as the search left them, with spin tested only at a narrow gap. Relaxed HSE06 takes HSE06's."]}, {"hop": "the vacancy moves", "saddles_on_the_way": 4, "at_the_highest": "a rearrangement on the way", "film's_change": {"furthest_move": "O by 2.20 Å", "move_over_0.5_Å": "4 O, 2 Zn, 1 In and 1 Ga", "bonds_broken": "1 In–O, 1 Ga–O and 5 Zn–O", "bonds_made": "1 In–O, 1 Ga–O and 3 Zn–O"}, "saddle": {"its_unstable_mode_moves_most": "O", "moving_O's_metals": "Ga at 1.86 Å (4 O), Ga at 2.03 Å (5 O)", "atoms_within_3.5_Å_of_the_moving_O_xyz": "O 0.00 0.00 0.00; Ga 0.48 -0.85 1.58; Ga -1.97 -0.29 0.36; Zn -0.20 -2.03 -1.56; O -1.23 -0.58 2.23; O -1.76 -2.07 -0.29; In 0.19 2.69 0.57; Zn 1.88 0.32 -2.16; O -1.71 2.36 -0.19; O 0.23 1.08 -2.84; O 2.23 -0.59 2.12; O -2.82 0.20 -1.42; O 3.18 -0.24 -0.78; In -1.68 1.80 -2.19; O 1.51 -1.66 -2.45; O 0.07 2.30 2.56; O 0.64 -2.66 2.17", "imaginary_wavenumber_cm⁻¹": 98}, "end": {"metals_about_the_emptied_site": "In2GaZn"}, "end_over_the_start_eV": {"r²SCAN": 0.62, "HSE06": 0.74, "DD-PBE0": 0.75, "HISS": 0.88, "HSE06, relaxed": 0.72}, "barrier_eV": {"r²SCAN": 0.79, "HSE06": 0.9, "DD-PBE0": 0.91, "HISS": 1.05, "HSE06, relaxed": 0.9}, "barrier's_range_across_methods": {"eV": 0.26, "percent_of_their_mean": 29}, "zero-point_change_eV": -0.04, "other_saddles_that_slow_it": [{"over_r²SCAN's_highest_eV": {"r²SCAN": -0.01, "HSE06": 0.01, "DD-PBE0": 0.01, "HISS": 0.01}, "imaginary_wavenumber_cm⁻¹": 88, "zero-point_change_eV": -0.05, "prefactor_THz": {"100 °C": 140.0, "250 °C": 120.0, "400 °C": 110.0}}], "rates": {"100 °C": {"prefactor_THz": 38.0, "log10_of_the_rate_per_second": {"r²SCAN": 2.8, "HSE06": 1.3, "DD-PBE0": 1.1, "HISS": -0.8, "HSE06, relaxed": 1.3}, "range_in_decades": 3.6}, "250 °C": {"prefactor_THz": 32.0, "log10_of_the_rate_per_second": {"r²SCAN": 5.8, "HSE06": 4.7, "DD-PBE0": 4.6, "HISS": 3.2, "HSE06, relaxed": 4.7}, "range_in_decades": 2.6}, "400 °C": {"prefactor_THz": 30.0, "log10_of_the_rate_per_second": {"r²SCAN": 7.5, "HSE06": 6.6, "DD-PBE0": 6.5, "HISS": 5.5, "HSE06, relaxed": 6.6}, "range_in_decades": 2.0}}, "notes": ["Its rates count the other saddle given too, while the barrier and the prefactor beside them are those of r²SCAN's highest alone. A height over it is from single points at both saddles, as the search left them, with spin tested only at a narrow gap. Relaxed HSE06 takes HSE06's."]}, {"hop": "the vacancy moves", "saddles_on_the_way": 4, "film's_change": {"furthest_move": "O by 2.37 Å", "move_over_0.5_Å": "3 O, 3 Zn and 1 In", "bonds_broken": "1 In–O, 1 Ga–O and 6 Zn–O", "bonds_made": "4 In–O and 2 Zn–O"}, "saddle": {"its_unstable_mode_moves_most": "O", "moving_O's_metals": "Ga at 1.85 Å (4 O), Zn at 1.99 Å (4 O), In at 2.45 Å (5 O), Zn at 2.46 Å (4 O)", "atoms_within_3.5_Å_of_the_moving_O_xyz": "O 0.00 0.00 0.00; Ga 1.63 0.54 -0.69; Zn -0.39 -0.47 1.90; In 0.42 -2.07 -1.23; Zn -0.79 1.77 -1.51; O -0.77 -0.82 -2.49; O 0.98 1.35 -2.26; O 2.30 -1.04 -1.41; O 2.68 1.00 0.75; O -2.33 -0.42 2.03; O 0.60 1.01 2.94; O 0.40 -2.29 2.39; Zn -3.33 -0.73 0.43", "imaginary_wavenumber_cm⁻¹": 114}, "end": {"metals_about_the_emptied_site": "GaZn3"}, "end_over_the_start_eV": {"r²SCAN": 0.73, "HSE06": 0.78, "DD-PBE0": 0.78, "HISS": 0.74, "HSE06, relaxed": 0.79}, "barrier_eV": {"r²SCAN": 1.07, "HSE06": 1.14, "DD-PBE0": 1.16, "HISS": 1.27, "HSE06, relaxed": 1.14}, "barrier's_range_across_methods": {"eV": 0.2, "percent_of_their_mean": 17}, "zero-point_change_eV": -0.04, "rates": {"100 °C": {"prefactor_THz": 160.0, "log10_of_the_rate_per_second": {"r²SCAN": -0.2, "HSE06": -1.2, "DD-PBE0": -1.4, "HISS": -2.9, "HSE06, relaxed": -1.2}, "range_in_decades": 2.7}, "250 °C": {"prefactor_THz": 150.0, "log10_of_the_rate_per_second": {"r²SCAN": 3.9, "HSE06": 3.2, "DD-PBE0": 3.0, "HISS": 2.0, "HSE06, relaxed": 3.2}, "range_in_decades": 1.9}, "400 °C": {"prefactor_THz": 150.0, "log10_of_the_rate_per_second": {"r²SCAN": 6.2, "HSE06": 5.6, "DD-PBE0": 5.5, "HISS": 4.7, "HSE06, relaxed": 5.6}, "range_in_decades": 1.5}}}]}, {"charge": "0", "start": {"vacant_O_site_in_the_perfect_film": {"its_metals_(and_how_many_O_each_has)": "Zn at 1.94 Å (4 O), In at 2.12 Å (5 O), In at 2.24 Å (5 O), In at 2.28 Å (6 O)", "Bader_charge_e": -1.27, "electron's_potential_energy_over_the_mean_at_O_eV": -0.16}, "trapped_electrons": {"of_the_highest_filled_level": "In with 4 O has 22% (and gains 0.71 e), Zn with 4 O has 12% (and gains 0.24 e), In with 5 O has 4% (and gains 0.15 e)", "closest_of_those_metals": "In–Zn at 2.99 Å, against 3.39 in the perfect film"}}, "search": "13 relaxations at neighbouring places, 16 NEBs and 14 saddles", "ionising": "It can give electrons to the conduction band. In r²SCAN the lowest such way found has its top 0.12 eV over the start. That is only an upper bound, and has no rate, since the band lies well over its true edge at this k-point. That way is lower than any hop that was found at this charge, so in r²SCAN it would probably ionise first.", "hops": [{"hop": "the vacancy moves", "saddles_on_the_way": 2, "film's_change": {"furthest_move": "O by 2.59 Å", "move_over_0.5_Å": "2 O", "bonds_broken": "1 In–O and 2 Ga–O", "bonds_made": "1 In–O and 1 Zn–O"}, "saddle": {"its_unstable_mode_moves_most": "O", "moving_O's_metals": "Zn at 1.85 Å (4 O), In at 2.02 Å (5 O)", "atoms_within_3.5_Å_of_the_moving_O_xyz": "O 0.00 0.00 0.00; Zn -1.12 0.19 1.46; In 0.15 -1.37 -1.48; In 1.52 -1.75 1.59; Ga 2.90 -0.16 -0.37; O 0.38 2.86 -0.56; O -0.86 -1.49 2.45; O 2.23 -0.97 -2.06; O -1.74 -2.44 -1.29; O -0.53 1.59 2.85; O -0.24 -0.47 -3.35; In 0.16 3.08 1.49", "imaginary_wavenumber_cm⁻¹": 188}, "end": {"trapped_electrons": {"of_the_highest_filled_level": "In with 4 O has 23% (and gains 0.78 e), Ga with 4 O has 10% (and gains 0.29 e)", "closest_of_those_metals": "In–Ga at 2.91 Å, against 3.32 in the perfect film"}, "metals_about_the_emptied_site": "In2Ga"}, "end_over_the_start_eV": {"r²SCAN": -0.02, "HSE06": 0.05, "DD-PBE0": 0.04, "HISS": 0.04, "HSE06, relaxed": 0.04}, "barrier_eV": {"r²SCAN": 1.49, "HSE06": 1.68, "DD-PBE0": 1.72, "HISS": 1.85, "HSE06, relaxed": 1.67}, "barrier's_range_across_methods": {"eV": 0.36, "percent_of_their_mean": 22}, "zero-point_change_eV": -0.05, "rates": {"100 °C": {"prefactor_THz": 160.0, "log10_of_the_rate_per_second": {"HSE06": -8.4, "DD-PBE0": -9.0, "HISS": -10.7, "HSE06, relaxed": -8.3}, "range_in_decades": 2.4}, "250 °C": {"prefactor_THz": 150.0, "log10_of_the_rate_per_second": {"HSE06": -2.0, "DD-PBE0": -2.4, "HISS": -3.6, "HSE06, relaxed": -1.9}, "range_in_decades": 1.7}, "400 °C": {"prefactor_THz": 140.0, "log10_of_the_rate_per_second": {"HSE06": 1.6, "DD-PBE0": 1.3, "HISS": 0.3, "HSE06, relaxed": 1.7}, "range_in_decades": 1.3}}, "notes": ["At the saddle, in r²SCAN, the highest filled level lies over the conduction edge or within 0.3 eV of it, so in a larger cell the band may take its electrons."]}]}], "note_on_the_runs": "A run of rough relaxations has up to four, with the time of all and the steps of the longest.", "run_times": ["rough r²SCAN relaxations of a search, in our DFT code, 11 runs (167 atoms): 58 to 531 s each on 8 vCPUs (AMD EPYC).", "rough r²SCAN bands, with their saddles and descents, in our DFT code, 100 runs (167 atoms): 97 to 1,870 s each on 8 vCPUs (AMD EPYC, AMD EPYC 9755, AMD EPYC 9845, Intel Xeon).", "a rough r²SCAN saddle and its descents, in our DFT code, 7 runs (167 atoms): 225 to 486 s each on 4 vCPUs (AMD EPYC, AMD EPYC 9755).", "r²SCAN saddle search and single point, in our DFT code, 6 runs (167 atoms): 294 to 424 s each on 8 vCPUs (AMD EPYC, AMD EPYC 9755).", "single points in HSE06, DD-PBE0, HISS, with the search for lower states, in our DFT code, 6 runs (167 atoms): 39 to 53 s each on one H100.", "HSE06 saddle search and single point, in our DFT code, 3 runs (167 atoms): 29 to 51 s each on one H100.", "r²SCAN relaxation and single point, in our DFT code, 5 runs (167 atoms): 230 to 346 s each on 8 vCPUs (AMD EPYC, AMD EPYC 9755).", "HSE06 relaxation and single point, in our DFT code, 3 runs (167 atoms): 22 to 33 s each on one H100.", "the whole cell's rough r²SCAN force constants, by finite differences, in our DFT code, 8 runs (167 atoms): 171 to 233 s each on one H100.", "single points in HSE06, DD-PBE0, HISS, with the search for lower states, in our DFT code, 4 runs (167 atoms): 39 to 107 s each on one H200.", "HSE06 saddle search and single point, in our DFT code, 2 runs (167 atoms): 32 to 37 s each on one H200.", "HSE06 relaxation and single point, in our DFT code, 2 runs (167 atoms): 23 to 31 s each on one H200.", "the whole cell's rough r²SCAN force constants, by finite differences, in our DFT code, 3 runs (167 atoms): 165 to 213 s each on one H200.", "single points in r²SCAN, HSE06, DD-PBE0, HISS, with the search for lower states, in our DFT code, 7 runs (167 atoms): 43 to 73 s each on one H100."]}